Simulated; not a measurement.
{"reaction": "Ru(Me-amd)2(CO) + SiH4 → RuH(Me-amd)2(SiH3)(CO)", "what": "Oxidative addition in the gas: the metal inserts into the Si–H bond of SiH4.", "abbreviations": {"Me-amd": "N,N'-dimethylacetamidinate, C4H9N2"}, "about": "One reaction of two uncharged molecules in the gas. The first is a precursor for atomic layer or chemical vapour deposition, a fragment of one or the product of its earlier exchanges, and the other a co-reactant, etchant, by-product or radical that it may meet. Such reactions run where doses overlap, and are only analogues of those on a surface. The reaction was listed by rule, so the same pair may react faster in another way, and its molecules may never have been made. Each is taken as a monomer, though some, such as BH3 and many of Al's, dimerise. Formulas show which atoms are joined, and no multiple bonds.", "method": {"program": "PySCF 2.15.1, in Gaussian basis sets with density fitting. Elements beyond Kr have scalar-relativistic core potentials, and lighter ones no relativity.", "search": "The learned potential OrbMol-v2 searched each molecule's shapes, conformers and spins. It sought the path from random guesses with the bonds half made, and by drawing the free molecules together, and followed each saddle down on both sides. Isomers of one complex are taken to interconvert freely.", "structures": "The lowest few forms of each molecule and the lowest path's saddles were relaxed in ωB97X-D3(BJ), in def2-TZVP with def2-SVP on C and H. So were that path's intermediates, and the reactants' complex and the deepest one where the potential binds them by over 34 kJ/mol, in one whole spin. That functional also gave the harmonic vibrations (by finite differences), the dipoles, the Mayer bond orders and the Hirshfeld charges, whose free atoms are spherical, spin-restricted Hartree–Fock ones.", "energies": "Single points on those structures in def2-TZVPD, with no counterpoise correction. ωB97M-V is the main method, and each molecule has the spin that is lowest in it. Open shells are unrestricted, and so is a singlet saddle, pair's complex or molecule with a partly filled d shell, where ωB97X-D3(BJ) finds that lower. Those states were tested for stability only in that functional, from which the others start. The d⁰ molecules of Cr, Ru and Os were tested too, unless a doubt says otherwise, but are taken as open shells only where all four functionals prefer that by 8 kJ/mol or more, since exact exchange favours it. Other singlet molecules are restricted and untested. r²SCAN has no exact exchange, and usually puts barriers too low. Spin–orbit coupling is left out, but for the levels of free O, OH and halogen atoms, which are from separate first-order PBE0 runs in our DFT code.", "thermal_terms": "Ideal gases at 1 bar, of rigid rotors with unscaled harmonic vibrations, each in one conformer. The entropy of modes under about 100 cm⁻¹ is damped by Grimme's formula. All the methods share these terms.", "rates": "Transition-state theory from the free reactants over each saddle, with Eckart's tunnelling. That is in series with their meeting, as hard spheres 5 Å across, and with the products' parting, by detailed balance with such a meeting (or for a single product, with its falling apart at kT/h). They're forward rates, in the limit of high pressure, with any complex in a steady state. An error of 10 kJ/mol changes one eightfold at 300 °C. The shared entropies' error can be tenfold too, and isn't in the spread."}, "known_errors": ["Against measurements on small molecules, ωB97M-V missed three of our five marks. Its reaction enthalpies are off by 7 kJ/mol on average (8%) in 27 cases with no transition metal, which passed, and by 20 (24%) in 14 with one, which missed. Its 16 rates of abstraction are off threefold on average, which passed. Its 12 other rates are off twentyfold, and their changes between like cases by 106%, which missed. The worst are its only two of transition metals: Ti(NMe2)4 with NH3 is ten million times too slow, for no known reason, and Fe(CO)4 with H2, which changes spin, 20,000 times too fast. Its 20 activation energies are off by 7 kJ/mol (42%), which missed. In that order CCSD(T), which lacks that Ti case, is off by 6%, 16%, elevenfold, eightfold and 21%. Four more cases have no calculated rate. Nearly all the rates are of silanes and germanes, and none is of Mo, W, Ru, Rh or Ir, nor of an exchange between centres, a silylation, an addition to an oxo or a transfer of O.", "In 47 random cases with a rate, most of them small, a separate search from other random starts gave one over ten times higher in 1 (2%), by 300,000 times, and over ten times lower in 2.", "DFT refines only the potential's lowest saddle for a stage, unless that fails. "], "molecules": {"Ru(Me-amd)2(CO)": {"spin": "singlet", "charges_e": ["Ru +0.47"], "dipole_D": 2.3, "symmetry_number": 2}, "SiH4": {"spin": "singlet", "reacting_bonds": ["Si–H 1.48 Å, order 0.96"], "charges_e": ["Si +0.29"], "dipole_D": 0.0, "symmetry_number": 12}, "RuH(Me-amd)2(SiH3)(CO)": {"spin": "singlet", "reacting_bonds": ["Ru–Si 2.41 Å, order 0.66", "Ru–H 1.61 Å, order 0.56"], "charges_e": ["Ru +0.39"], "dipole_D": 5.69, "symmetry_number": 1}}, "the_parted_bond_in_the_product": "Si–H 1.76 Å, order 0.41", "reaction_enthalpy_at_298_K_kJ_mol": {"ωB97M-V": -104.3, "PW6B95-D3(BJ)": -97.8, "PBE0-D3(BJ)": -107.4, "r²SCAN-D4": -111.4, "range": "13.6 kJ/mol, 13% of their mean size", "signs": "agree"}, "of_which_zero_point_kJ_mol": 15.4, "reaction_entropy_at_298_K_J_mol_K": -166.5, "ωB97M-V_reaction_free_energy_at_1_bar_kJ_mol": {"100 °C": -42.7, "200 °C": -27.0, "300 °C": -11.7, "400 °C": 3.4}, "paths": [{"whole_spin": "singlet", "tries": 124, "path": "The lowest found. A lower one may exist.", "stages": [{"no_barrier": "On the potential the free reactants can fall together into the product with no barrier. ωB97X-D3(BJ) single points at 21 places on that approach, from +29 to -115 kJ/mol over those molecules in their lowest spins, show none over 4 kJ/mol, though one between two of them wouldn't show, and that functional and basis tend to bind more than ωB97M-V does."}]}], "rates": {"no_saddle": "The methods enter only by the reaction's free energy, so their agreement says nothing of the rate's error.", "°C": [100, 200, 300, 400], "log10_rate_constant_cm3_per_molecule_and_s": {"hard spheres": [-9.4, -9.3, -9.3, -9.3]}, "ωB97M-V_log10_chance_per_collision": [0.0, 0.0, 0.0, 0.0], "ωB97M-V_limited_at_300_°C_by": "the reactants' meeting, so this is only a ceiling, and the need to line up can make the real rate far lower"}, "doubts": ["A single product has to lose its energy in collisions, so at a reactor's low pressure the rate can be far lower, or the product may fall apart in another way.", "Some of these results are doubtful; see the notes after them."], "notes_on_the_results": {"doubts": ["In ωB97X-D3(BJ) RuH(Me-amd)2(SiH3)(CO) has a singlet form at least 51 kJ/mol lower, in which a new N–Si bond has formed, so it may not last.", "In the product the parted bond is only 0.28 Å longer than it was, so some of it remains, as a bridge or as in a σ complex."]}, "run_times": ["search over shapes, conformers and spins, with the learned potential OrbMol-v2, 2 runs (33 to 38 atoms): 243 to 411 s each on 16 vCPUs (AMD EPYC).", "ωB97X-D3(BJ) relaxations and vibrations, and single points in four functionals, in PySCF (33 atoms): 13,255 s on 16 vCPUs (AMD EPYC).", "search over shapes, conformers and spins, with the learned potential OrbMol-v2 (5 atoms): 13 s on 4 vCPUs (Intel Xeon).", "ωB97X-D3(BJ) relaxations and vibrations, and single points in four functionals, in PySCF (5 atoms): 24 s on 4 vCPUs (AMD EPYC).", "ωB97X-D3(BJ) relaxations and vibrations, and single points in four functionals, in PySCF (38 atoms): 9,744 s on 32 vCPUs (AMD EPYC).", "search for a reaction's path, with the learned potential OrbMol-v2 (38 atoms): 2,769 s on 16 vCPUs (AMD EPYC).", "ωB97X-D3(BJ) single points along a path, in PySCF (38 atoms): 3,323 s on 32 vCPUs (Intel Xeon)."]}